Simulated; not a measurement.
{"series": "Pairs of Si on a site of C with a defect between the sites in diamond, at the charge +1", "what_changes": "the partner", "about": "These values are gathered from the members' own records, and the series may have further members that aren't given here. A pair of members is compared in the methods that have both. The methods disagree on it if two put it in opposite orders, each by more than any stated margin, and it's otherwise too close to tell if one is within that margin. Signs are counted likewise. A percentage is null where the mean size is within the margin. Agreement between methods doesn't show that they're right.", "quantities": [{"quantity": "the relaxation volume with the Fermi level tied to the conduction band's edge, in Å³", "methods_and_checks": ["Plane-wave PAW DFT, from supercells' stresses, with each method on its own lattice. Against measurements, and as a share of their mean size, HSE06 missed the volumes of 12 dopants in Si, Ge, GaAs and diamond by 20% on average, the pressure shifts of 16 levels in Si, Ge, GaAs and InP by 19%, and the traceless dipoles of 6 defects in Si and diamond by 26%, with every clear sign right. Most of those levels' shifts are largely the band's own. No other host was checked, and so no oxide or nitride."], "members": [{"member": "an interstitial C", "HSE06": 19.8, "DD-r²SCAN": 20.0, "r²SCAN": 20.3}, {"member": "an interstitial H", "HSE06": 13.6, "DD-r²SCAN": 13.8, "r²SCAN": 14.2}], "agreement": {"margin": 0.7, "all methods": {"on_each_member's_sign": {"agree": 2, "disagree": 0}, "on_each_pair's_order": {"agree": 1, "disagree": 0}}, "DD-r²SCAN against HSE06": {"on_each_member's_sign": {"agree": 2, "disagree": 0}, "on_each_pair's_order": {"agree": 1, "disagree": 0}, "mean_difference": 0.2, "mean_absolute_difference_as_percent_of_the_mean_size": 1.2, "mean_absolute_difference_in_changes_between_members_as_percent_of_their_mean_size": 0.0}, "r²SCAN against HSE06": {"on_each_member's_sign": {"agree": 2, "disagree": 0}, "on_each_pair's_order": {"agree": 1, "disagree": 0}, "mean_difference": 0.55, "mean_absolute_difference_as_percent_of_the_mean_size": 3.3, "mean_absolute_difference_in_changes_between_members_as_percent_of_their_mean_size": 1.6}}}]}